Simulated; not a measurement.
{"formula": "LaIr2P", "space_group": "Cmcm", "property": "plasma frequency and Fermi velocity", "method": {"name": "r²SCAN", "program": "The DFT code and BoltzTraP2 26.3.1", "known_error": "In our tests on 28 metals, its plasma frequencies missed the measured ones by 13% in the median and were mostly too high, most of all in the magnets Fe and FeSn, at 1.7 and 2.6 times the measured."}, "notes": ["BoltzTraP2 interpolated the bands from 623 irreducible k-points. The sums over the Fermi surface are at 300 K, without spin–orbit coupling. The plasma frequency is Drude's, unscreened. All electrons are taken to have one mean free path λ, which isn't calculated. Correlations that make electrons heavier are left out."], "values": {"plasma_frequency_eV": 3.28, "rms_fermi_velocity_1e5_m_per_s": 4.88, "resistivity_times_mean_free_path_1e-16_ohm_m2": 23.4, "lowest_plasma_frequency_eV": 2.49, "highest_plasma_frequency_eV": 4.34, "resistivity_times_mean_free_path_along_best_axis_1e-16_ohm_m2": 14.2, "resistivity_times_mean_free_path_along_worst_axis_1e-16_ohm_m2": 41.6}, "structure": {"cell": {"a": 4.084, "b": 17.987, "c": 4.011}, "sites": [["La", "4c", 0, 0.1006, 0.25], ["Ir", "4c", 0, 0.4526, 0.25], ["Ir", "4c", 0, 0.7508, 0.25], ["P", "4c", 0, 0.3239, 0.25]], "relaxed_in": "r²SCAN", "starting_structure": "a guess, made by putting other elements into another crystal's structure, and relaxing or resizing it with learned potentials"}, "ground_state": {"method": "r²SCAN", "program": "dft", "energy_above_hull_meV_per_atom": 28, "magnetic_order": "none"}, "notes_on_the_results": {"notes": ["The plasma frequency is 4.34 eV along c, 2.67 along a and 2.49 along b, with a root mean square of 3.28. On their own k-mesh, these sums have 0.32 states per eV and atom at the Fermi level.", "The resistivity times λ is 14.2 × 10⁻¹⁶ Ω m² along c, 29.6 along a and 41.6 along b, with a harmonic mean of 23.4.", "The remaining notes are on the crystal's structure and ground state.", "The crystal lies 28 meV per atom above another structure of this formula, one from our own calculations in space group P6_222."]}, "run_times": {"this_property": ["r²SCAN single point with band energies (8 atoms, 320 k-points, bands at 102 k-points): 22 s on 4 vCPUs (AMD EPYC).", "r²SCAN single point with band energies, 4 runs (8 atoms, 320 k-points): from 11 s (bands at 258 k-points) to 18 s (bands at 320 k-points) on 16 vCPUs (AMD EPYC), summing to 55 s.", "BoltzTraP2, band interpolation and Boltzmann transport, 3 runs (8 atoms): from 4 s (3 bands, 102 irreducible k-points) to 6 s (4 bands, 623 irreducible k-points) on 4 vCPUs (AMD EPYC), summing to 14 s.", "Together these used 17 vCPU-minutes."]}}